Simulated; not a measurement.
{"series": "Core-level shifts of Cl in cuprite Cu₂O", "what_changes": "its site, its partner and the charge", "about": "These values are gathered from the members' own records, and the series may have further members that aren't given here. A pair of members is compared in the methods that have both. The methods disagree on it if two put it in opposite orders, each by more than any stated margin, and it's otherwise too close to tell if one is within that margin. Signs are counted likewise. A percentage is null where the mean size is within the margin. Agreement between methods doesn't show that they're right.", "quantities": [{"quantity": "its Cl 2p shift, against the line of Cl_O(+1) in the same crystal, in eV", "methods_and_checks": ["Each is a ΔSCF shift in VASP, with a whole core hole, on r²SCAN's structure in a cell of 120 sites, and is positive for a higher binding energy. A small v is a vacancy. This method missed its lab check: r²SCAN's shifts of hosts' atoms were a mean 56% off those measured for the same bonds at surfaces, at interfaces and in films, mostly too large at charged defects and too small at neutral ones, and its shifts of guests were 89% off. That of Si–H in silicon had the wrong sign, and no metal's line was checked."], "members": [{"member": "Cl_O–Cl_O(-2), its first Cl", "note": "The Cl has 6 Cu at 2.35 to 2.88 Å and 1 O at 2.86 Å.", "r²SCAN": -4.38, "HSE06": -4.79, "PBEsol": -4.21}, {"member": "Cl_O–Cl_O(-2), its second Cl", "note": "The Cl has 4 Cu at 2.17 to 2.54 Å and 1 O at 2.77 Å.", "r²SCAN": -4.1, "HSE06": -4.48, "PBEsol": -3.92}, {"member": "Cl_O–Cl_O(0)", "note": "The Cl has 6 Cu at 2.33 to 2.75 Å and 1 O at 2.84 Å.", "r²SCAN": -3.11, "HSE06": -3.41, "PBEsol": -2.98}, {"member": "Cl_O–H_i(-2)", "note": "The Cl has 5 Cu at 2.24 to 2.67 Å and 1 O at 2.82 Å.", "r²SCAN": -4.51, "HSE06": -4.93, "PBEsol": -4.34}, {"member": "Cl_O–H_i(0)", "note": "The Cl has 5 Cu at 2.19 to 2.77 Å.", "r²SCAN": -3.24, "HSE06": -3.53, "PBEsol": -3.12}, {"member": "Cl_O–N_O(0)", "note": "The Cl has 4 Cu at 2.14 to 2.80 Å.", "r²SCAN": -1.39, "HSE06": -1.52, "PBEsol": -1.35}, {"member": "Cl_O–Na_Cu(+1)", "note": "The Cl has 3 Cu at 2.11 to 2.18 Å and 1 Na at 2.51 Å.", "r²SCAN": -0.68, "HSE06": -0.76, "PBEsol": -0.66}, {"member": "Cl_O–Zn_Cu(0)", "note": "The Cl has 5 Cu at 2.18 to 2.71 Å.", "r²SCAN": -3.26, "HSE06": -3.57, "PBEsol": -3.11}, {"member": "Cl_O–v_Cu(0)", "note": "The Cl has 3 Cu at 2.15 Å.", "r²SCAN": -1.56, "HSE06": -1.69, "PBEsol": -1.49}, {"member": "Cl_O–v_O(+1)", "note": "The Cl has 4 Cu at 2.14 to 2.28 Å.", "r²SCAN": -0.36, "HSE06": -0.37, "PBEsol": -0.35}, {"member": "Cl_O–v_O(-1)", "note": "The Cl has 5 Cu at 2.15 to 2.72 Å.", "r²SCAN": -3.9, "HSE06": -4.24, "PBEsol": -3.74}], "agreement": {"margin": 0.1, "all methods": {"on_each_member's_sign": {"agree": 11, "disagree": 0}, "on_each_pair's_order": {"agree": 54, "disagree": 0, "too_close_to_tell": 1}}, "HSE06 against r²SCAN": {"on_each_member's_sign": {"agree": 11, "disagree": 0}, "on_each_pair's_order": {"agree": 54, "disagree": 0, "too_close_to_tell": 1}, "mean_difference": -0.255, "mean_absolute_difference_as_percent_of_the_mean_size": 9.2, "mean_absolute_difference_in_changes_between_members_as_percent_of_their_mean_size": 9.4}, "PBEsol against r²SCAN": {"on_each_member's_sign": {"agree": 11, "disagree": 0}, "on_each_pair's_order": {"agree": 54, "disagree": 0, "too_close_to_tell": 1}, "mean_difference": 0.111, "mean_absolute_difference_as_percent_of_the_mean_size": 4.0, "mean_absolute_difference_in_changes_between_members_as_percent_of_their_mean_size": 4.2}}}]}